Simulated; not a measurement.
{"material": "Pm-3n Mo₃Ge(111) on P-3m1 HfS₂(0001)", "family": "metals on semiconductors and insulators", "design": {"substrate": "HfS2", "film": "Mo3Ge", "fit": 1}, "method": "One abrupt interface between two stoichiometric slabs in vacuum, at 0 K, with the film strained to the substrate. Indices are on the axes of each space group's standard setting. Each crystal was relaxed beforehand in r²SCAN+rVV10 in VASP. The learned potential PET-MAD ranked its faces and endings, and with D3 chose the arrangement, and but for magnetic metals and some other magnets set the film's thinning and inner displacements and each slab's far face, which DFT holds as they are. r²SCAN+rVV10 in our DFT code (PAW, 480 eV, dipole correction) relaxed up to 6 Å on each side of the interface, and the same atoms of each slab alone, for up to three pairs of endings. The values are those of the pair with the highest work of separation less the cost of its two cuts, which is the potential's less what the bare slabs gain in DFT. Band edges are those of the unstrained bulk crystals in HSE06, plus any spin–orbit shift from r²SCAN in VASP, lined up by the atoms' potentials in each slab's middle, and followed to the interface along any field there.", "check_against_measurements": {"summary": "The barriers were compared with published measurements on 249 pairs, whatever face was measured and with a pair's two barriers related by its measured gap, and were 0.45 eV off for electrons and 0.53 for holes (root mean square), with the largest misses on wide gaps. Their differences between two substrates under one metal beat predicting none, though for electrons only narrowly without the gaps of over 5 eV, but those between two metals on one substrate didn't: they were 0.44 eV off against 0.38, though 70% of those measured at 0.2 eV or more had the right sign. The works were compared with those of 62 pairs, mostly from liquid drops on ceramics or glass and then raised by 28% (the median by which the solid metals' calculated surface energies exceed their liquids' measured surface tensions), and were 0.76 J/m² too high on average, most of all on nitrides, SiC and diamond, and their differences were worse than predicting none (1.04 against 0.54 J/m²). The dipole is unchecked. Where two metals' barriers were calculated to differ by 0.65 eV or more, the measured difference was typically a third of that, so a ranking of metals is the calculation's, and may not hold in real contacts. The 25 electron barriers that were calculated at 0.6 eV or less, with 1.5 eV or more for holes, were 0.5 eV too low on average. About a fifth of the library was added after this comparison: most of its magnets, ordered alloys and semimetals, every crystal of over 24 atoms, and those with Pr, Nd or a noble gas. Eleven electron barriers with those metals, seven of them Cr's, were then 0.77 eV off, or 0.43 without Cr on BN, which was 2.2 eV too low. Three more were stopped unfinished.", "properties": {"electron barrier": {"bar": "missed, with an error in a change of substrate of 0.63 eV, against a bar of 0.40 and 1.31 for predicting no change", "least_change_taken_as_resolved": "0.65 eV"}, "hole barrier": {"bar": "missed, with an error in a change of substrate of 0.80 eV, against a bar of 0.40 and 1.71 for predicting no change", "least_change_taken_as_resolved": "0.8 eV"}}, "failed": {"a barrier's change between two metals on one substrate": "an error of 0.44 eV, against a bar of 0.40 and 0.38 for predicting no change", "work of separation": "an error in a change of 1.04 J/m², against a bar of 0.45 and 0.54 for predicting no change"}}, "known_limit": "Against measurements of liquid metals on crystals with a gap, this method's works of separation did worse than predicting no change. They are those of ideal, clean faces, and can be many times the measured ones, above all on diamond, SiC and nitrides.", "warnings": ["Nothing tests how far the two crystals would react in time, or whether this interface could be grown. Other faces, endings or oxygen contents can give very different values."], "caution": "Some of these results are doubtful; see the notes after them.", "substrate": {"formula": "HfS2", "space_group": "P-3m1", "lattice_lengths_A": [3.63, 3.63, 5.885], "face": "(0001)", "cells_in_the_ending": 1, "outer_planes_before_relaxing": "S, Hf at 1.4 Å, S at 2.9 Å", "on_the_relaxed_bare_face": "each element's outermost atom lies at a depth of 0.0 Å for S and 1.4 Å for Hf", "hse06_gap_eV": 1.85, "r2scan_rvv10_gap_without_spin_orbit_coupling_eV": 1.33, "spin_orbit_coupling_included": true, "bare_ionisation_energy_eV": 6.81, "bare_electron_affinity_eV": 4.96}, "film": {"formula": "Mo3Ge", "space_group": "Pm-3n", "lattice_lengths_A": [4.932, 4.932, 4.932], "face": "(111)", "cells_in_the_ending": 1, "outer_planes_before_relaxing": "Mo₃, Ge at 0.7 Å, Mo₃ at 1.4 Å, Ge at 2.1 Å", "on_the_relaxed_bare_face": "each element's outermost atom lies at a depth of 0.0 Å for Mo and 0.3 Å for Ge", "note": "The lattice lengths are the unstrained crystal's, and the bare levels the strained film's.", "bare_work_function_eV": 4.09}, "fit": "1 cell of Mo₃Ge(111) on 4 of HfS₂(0001), with [01-1] along [11-20], in 45.6 Å² and 84 atoms; the film is strained by +4.1% and +4.1% in the plane and −3.0% along its normal", "values": {"electron_barrier_eV": 0.24, "hole_barrier_eV": 1.6, "work_of_separation_J_per_m2": 1.7, "shortest_distance_across_A": 2.47, "interface_dipole_eV": -1.12}, "standard_errors": {"electron_barrier_eV": 0.2, "hole_barrier_eV": 0.2, "interface_dipole_eV": 0.2}, "definitions": {"electron_barrier_eV": "The substrate's conduction edge less the Fermi level.", "hole_barrier_eV": "The Fermi level less the substrate's valence edge.", "work_of_separation_J_per_m2": "The energy to part the interface into two relaxed slabs, with the film still strained.", "shortest_distance_across_A": "The shortest distance between an atom of the substrate and one of the film.", "interface_dipole_eV": "How far joining raises the film's levels against the substrate's, from where a common vacuum level puts them.", "standard_errors": "Rough allowances for tied endings, a field in a slab, charge in r²SCAN's bands or a semimetal's gap on the k-mesh. They aren't statistical, and leave out the method's own error."}, "search": ["the learned potential PET-MAD, with D3's dispersion, relaxed 32 placings of 2 pairs of endings, and has a work of separation of 1.93 J/m² for this one", "HfS₂ ends, before relaxing and in one cell of its face, in S, Hf at 1.4 Å, S at 2.9 Å", "Mo₃Ge ends, before relaxing and in one cell of its face, in Mo₃, Ge at 0.7 Å, Mo₃ at 1.4 Å, Ge at 2.1 Å"], "other_endings": ["in the same DFT with Mo₃Ge ending in Ge, Mo₃ at 0.7 Å, Ge at 1.4 Å, Mo₃ at 2.1 Å, which ranks 0.67 J/m² behind: electron barrier 0.23 eV, hole barrier 1.62 eV, dipole −0.89 eV and work of separation 1.07 J/m², with a bare work function of 4.30 eV for Mo₃Ge and Ge–S nearest across (its joined cell's furthest atom, of Ge, moved 0.43 Å; less sure, for charge in r²SCAN's own bands)"], "bonding": "shortest distance across 2.47 Å (Mo–S, the film's atom first); contacts within 1.17 times their covalent radii and 0.7 Å of both atoms' shortest: Mo–S 13.1 per nm² at 2.47–2.50 Å", "structure": {"cell_A": [[7.26, 0.0, 0.0], [-3.63, 6.287, 0.0], [0.0, 0.0, 48.0]], "symbols": "S Hf S S Hf S S Hf S S Hf S S Hf S S Hf S S Hf S S Hf S S Hf S S Hf S S Hf S S Hf S S Hf S S Hf S S Hf S S Hf S Ge Mo Mo Mo Ge Mo Mo Mo Ge Mo Mo Mo Ge Mo Mo Mo Ge Mo Mo Mo Ge Mo Mo Mo Ge Mo Mo Mo Ge Mo Mo Mo Ge Mo Mo Mo", "substrate_atoms": 48, "positions_from_the_learned_potential_A": [[1.81, 1.04, 7.18], [3.62, 6.27, 8.62], [-0.0, 2.09, 10.05], [1.81, 1.05, 13.07], [0.0, 0.0, 14.5], [-0.0, 2.1, 15.94], [1.81, 1.05, 18.95], [0.0, 0.0, 20.39], [-0.0, 2.1, 21.82], [1.83, 1.01, 24.76], [7.23, 0.04, 26.19], [0.08, 2.11, 27.67], [-0.0, 4.18, 7.18], [5.44, 3.13, 8.62], [-1.82, 5.23, 10.05], [-0.0, 4.19, 13.07], [5.44, 3.14, 14.5], [-1.81, 5.24, 15.94], [-0.0, 4.19, 18.95], [5.44, 3.14, 20.39], [-1.81, 5.24, 21.82], [-0.04, 4.2, 24.77], [5.43, 3.11, 26.2], [-1.82, 5.25, 27.72], [5.44, 1.04, 7.18], [-0.01, 6.27, 8.62], [3.63, 2.09, 10.05], [5.44, 1.05, 13.07], [3.63, 0.0, 14.5], [3.63, 2.1, 15.94], [5.44, 1.05, 18.95], [3.63, 0.0, 20.39], [3.63, 2.1, 21.82], [5.44, 1.05, 24.75], [3.67, 0.01, 26.19], [3.58, 2.16, 27.68], [3.63, 4.18, 7.18], [1.81, 3.13, 8.62], [1.81, 5.23, 10.05], [3.63, 4.19, 13.07], [1.81, 3.14, 14.5], [1.81, 5.24, 15.94], [3.63, 4.19, 18.95], [1.81, 3.14, 20.39], [1.81, 5.24, 21.82], [3.66, 4.23, 24.77], [1.81, 3.15, 26.05], [1.79, 5.17, 27.68], [1.81, 3.15, 40.82], [-0.08, 0.97, 40.08], [4.65, 2.59, 40.08], [0.88, 5.89, 40.08], [-1.82, 5.25, 39.62], [-0.06, 3.08, 38.96], [2.8, 1.57, 38.96], [2.69, 4.81, 38.96], [5.44, 1.06, 38.08], [-0.01, 5.26, 37.56], [0.89, 0.51, 37.56], [4.56, 3.68, 37.55], [1.81, 3.15, 36.9], [3.6, 1.04, 36.16], [2.74, 5.75, 36.16], [-0.91, 2.65, 36.16], [-1.82, 5.25, 35.47], [3.63, 3.15, 34.78], [0.9, 4.72, 34.78], [0.9, 1.58, 34.78], [5.44, 1.06, 34.12], [3.61, 5.25, 33.39], [-0.91, 3.66, 33.39], [2.73, 0.54, 33.39], [1.81, 3.15, 32.69], [0.02, 1.08, 32.06], [4.5, 2.63, 32.07], [0.92, 5.74, 32.06], [-1.82, 5.25, 31.4], [-0.02, 3.29, 30.65], [2.61, 1.49, 30.65], [2.84, 4.68, 30.65], [5.44, 1.06, 30.16], [0.0, 5.49, 29.38], [0.7, 0.41, 29.38], [4.75, 3.55, 29.38]], "relaxed_positions_A": [[1.81, 1.04, 7.18], [3.62, 6.27, 8.62], [-0.0, 2.09, 10.05], [1.81, 1.05, 13.07], [0.0, 0.0, 14.5], [0.0, 2.1, 15.94], [1.81, 1.05, 18.95], [0.0, 0.0, 20.39], [0.0, 2.1, 21.82], [1.83, 1.01, 24.78], [7.22, 0.05, 26.22], [0.06, 2.14, 27.69], [-0.0, 4.18, 7.18], [5.44, 3.13, 8.62], [-1.82, 5.23, 10.05], [0.0, 4.19, 13.07], [5.44, 3.14, 14.5], [-1.81, 5.24, 15.94], [0.0, 4.19, 18.95], [5.44, 3.14, 20.39], [-1.81, 5.24, 21.82], [-0.04, 4.2, 24.78], [5.43, 3.09, 26.22], [-1.81, 5.25, 27.76], [5.44, 1.04, 7.18], [-0.01, 6.27, 8.62], [3.63, 2.09, 10.05], [5.44, 1.05, 13.07], [3.63, 0.0, 14.5], [3.63, 2.1, 15.94], [5.44, 1.05, 18.95], [3.63, 0.0, 20.39], [3.63, 2.1, 21.82], [5.45, 1.06, 24.76], [3.69, 0.01, 26.22], [3.57, 2.12, 27.69], [3.63, 4.18, 7.18], [1.81, 3.13, 8.62], [1.81, 5.23, 10.05], [3.63, 4.19, 13.07], [1.81, 3.14, 14.5], [1.81, 5.24, 15.94], [3.63, 4.19, 18.95], [1.81, 3.14, 20.39], [1.81, 5.24, 21.82], [3.66, 4.23, 24.78], [1.82, 3.15, 26.05], [1.83, 5.18, 27.69], [1.81, 3.16, 40.84], [-0.08, 0.97, 40.1], [4.65, 2.6, 40.1], [0.88, 5.9, 40.1], [-1.82, 5.25, 39.64], [-0.06, 3.08, 38.98], [2.81, 1.57, 38.98], [2.69, 4.81, 38.98], [5.44, 1.06, 38.1], [-0.01, 5.27, 37.58], [0.89, 0.52, 37.58], [4.56, 3.68, 37.58], [1.81, 3.16, 36.92], [3.6, 1.05, 36.18], [2.74, 5.76, 36.18], [-0.9, 2.66, 36.18], [-1.82, 5.25, 35.49], [3.63, 3.15, 34.8], [0.91, 4.73, 34.8], [0.9, 1.59, 34.8], [5.44, 1.06, 34.15], [3.61, 5.26, 33.42], [-0.91, 3.66, 33.42], [2.74, 0.54, 33.42], [1.81, 3.16, 32.72], [-0.02, 1.09, 32.09], [4.52, 2.6, 32.09], [0.94, 5.77, 32.09], [-1.81, 5.25, 31.44], [0.03, 3.31, 30.65], [2.57, 1.54, 30.65], [2.84, 4.62, 30.65], [5.45, 1.06, 30.16], [0.03, 5.43, 29.4], [0.74, 0.46, 29.4], [4.68, 3.57, 29.4]], "largest_force_eV_per_A": 0.054}, "notes_on_the_results": {"warnings": ["The Fermi level has reached r²SCAN's own conduction band, whose carriers hold it back, so the barriers are less sure. The edges are read just behind the relaxed atoms."]}, "run_times": ["structure search with the learned potential PET-MAD and D3 (84 atoms): 115 s on 16 vCPUs (Intel Xeon).", "r²SCAN+rVV10 potentials and edges of a bulk crystal in our DFT code (3 atoms): 5 s on 16 vCPUs (AMD EPYC).", "HSE06 band edges of a bulk crystal in our DFT code (3 atoms): 8 s on 16 vCPUs (AMD EPYC).", "r²SCAN+rVV10 relaxation of a slab in our DFT code, 5 runs (36 to 84 atoms): 23 to 444 s each on 16 vCPUs (AMD EPYC, Intel Xeon).", "r²SCAN+rVV10 single point of a slab in our DFT code, 5 runs (36 to 84 atoms): 37 to 544 s each on 16 vCPUs (AMD EPYC, Intel Xeon)."]}